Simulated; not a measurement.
{"material": "Pm-3m NiAl(110) on P-3m1 Ge₂Sb₂Te₅(0001)", "family": "metals on semiconductors and insulators", "design": {"substrate": "Ge2Sb2Te5", "film": "NiAl", "fit": 1}, "method": "One abrupt interface between two stoichiometric slabs in vacuum, at 0 K, with the film strained to the substrate. Indices are on the axes of each space group's standard setting. Each crystal was relaxed beforehand in r²SCAN+rVV10 in VASP. The learned potential PET-MAD ranked its faces and endings, and with D3 chose the arrangement, and but for magnetic metals and some other magnets set the film's thinning and inner displacements and each slab's far face, which DFT holds as they are. r²SCAN+rVV10 in our DFT code (PAW, 480 eV, dipole correction) relaxed up to 6 Å on each side of the interface, and the same atoms of each slab alone, for up to three pairs of endings. The values are those of the pair with the highest work of separation less the cost of its two cuts, which is the potential's less what the bare slabs gain in DFT. Band edges are those of the unstrained bulk crystals in HSE06, plus any spin–orbit shift from r²SCAN in VASP, lined up by the atoms' potentials in each slab's middle, and followed to the interface along any field there.", "check_against_measurements": {"summary": "The barriers were compared with published measurements on 249 pairs, whatever face was measured and with a pair's two barriers related by its measured gap, and were 0.45 eV off for electrons and 0.53 for holes (root mean square), with the largest misses on wide gaps. Their differences between two substrates under one metal beat predicting none, though for electrons only narrowly without the gaps of over 5 eV, but those between two metals on one substrate didn't: they were 0.44 eV off against 0.38, though 70% of those measured at 0.2 eV or more had the right sign. The works were compared with those of 62 pairs, mostly from liquid drops on ceramics or glass and then raised by 28% (the median by which the solid metals' calculated surface energies exceed their liquids' measured surface tensions), and were 0.76 J/m² too high on average, most of all on nitrides, SiC and diamond, and their differences were worse than predicting none (1.04 against 0.54 J/m²). The dipole is unchecked. Where two metals' barriers were calculated to differ by 0.65 eV or more, the measured difference was typically a third of that, so a ranking of metals is the calculation's, and may not hold in real contacts. The 25 electron barriers that were calculated at 0.6 eV or less, with 1.5 eV or more for holes, were 0.5 eV too low on average. About a fifth of the library was added after this comparison: most of its magnets, ordered alloys and semimetals, every crystal of over 24 atoms, and those with Pr, Nd or a noble gas. Eleven electron barriers with those metals, seven of them Cr's, were then 0.77 eV off, or 0.43 without Cr on BN, which was 2.2 eV too low. Three more were stopped unfinished.", "properties": {"electron barrier": {"bar": "missed, with an error in a change of substrate of 0.63 eV, against a bar of 0.40 and 1.31 for predicting no change", "least_change_taken_as_resolved": "0.65 eV"}, "hole barrier": {"bar": "missed, with an error in a change of substrate of 0.80 eV, against a bar of 0.40 and 1.71 for predicting no change", "least_change_taken_as_resolved": "0.8 eV"}}, "failed": {"a barrier's change between two metals on one substrate": "an error of 0.44 eV, against a bar of 0.40 and 0.38 for predicting no change", "work of separation": "an error in a change of 1.04 J/m², against a bar of 0.45 and 0.54 for predicting no change"}}, "known_limit": "Against measurements of liquid metals on crystals with a gap, this method's works of separation did worse than predicting no change. They are those of ideal, clean faces, and can be many times the measured ones, above all on diamond, SiC and nitrides.", "warnings": ["Spin–orbit coupling may close or invert Ge₂Sb₂Te₅'s gap, which these edges don't allow for, so they may be out by a few tenths of an eV.", "Ge₂Sb₂Te₅ is a small ordered cell, which stands for a crystal whose mixed atoms are usually disordered. Its gap and band edges may differ from a random one's by a few tenths of an eV.", "Nothing tests how far the two crystals would react in time, or whether this interface could be grown. Other faces, endings or oxygen contents can give very different values."], "substrate": {"formula": "Ge2Sb2Te5", "space_group": "P-3m1", "lattice_lengths_A": [4.243, 4.243, 17.33], "face": "(0001)", "cells_in_the_ending": 1, "outer_planes_before_relaxing": "Te, Sb at 1.7 Å", "on_the_relaxed_bare_face": "each element's outermost atom lies at a depth of 0.0 Å for Te, 1.7 Å for Sb and 5.4 Å for Ge", "hse06_gap_eV": 0.33, "r2scan_rvv10_gap_without_spin_orbit_coupling_eV": 0.37, "spin_orbit_coupling_included": true, "bare_ionisation_energy_eV": 4.66, "bare_electron_affinity_eV": 4.33}, "film": {"formula": "NiAl", "space_group": "Pm-3m", "lattice_lengths_A": [2.857, 2.857, 2.857], "face": "(110)", "cells_in_the_ending": 1, "outer_planes_before_relaxing": "NiAl, NiAl at 2.0 Å", "on_the_relaxed_bare_face": "each element's outermost atom lies at a depth of 0.0 Å for Al and 0.2 Å for Ni", "note": "The lattice lengths are the unstrained crystal's, and the bare levels the strained film's.", "bare_work_function_eV": 4.87}, "fit": "11 cells of NiAl(110) on 8 of Ge₂Sb₂Te₅(0001), with [2-21] along [11-20], in 124.7 Å² and 276 atoms; the film is strained by +2.3% and −4.0% in the plane and +1.2% along its normal", "values": {"electron_barrier_eV": 0.03, "hole_barrier_eV": 0.31, "work_of_separation_J_per_m2": 0.71, "shortest_distance_across_A": 2.5, "interface_dipole_eV": 0.52}, "standard_errors": {}, "definitions": {"electron_barrier_eV": "The substrate's conduction edge less the Fermi level.", "hole_barrier_eV": "The Fermi level less the substrate's valence edge.", "work_of_separation_J_per_m2": "The energy to part the interface into two relaxed slabs, with the film still strained.", "shortest_distance_across_A": "The shortest distance between an atom of the substrate and one of the film.", "interface_dipole_eV": "How far joining raises the film's levels against the substrate's, from where a common vacuum level puts them."}, "search": ["the learned potential PET-MAD, with D3's dispersion, relaxed 32 placings, and has a work of separation of 0.82 J/m² for this one", "Ge₂Sb₂Te₅ ends, before relaxing and in one cell of its face, in Te, Sb at 1.7 Å", "NiAl ends, before relaxing and in one cell of its face, in NiAl, NiAl at 2.0 Å"], "other_endings": [], "bonding": "shortest distance across 2.50 Å (Ni–Te, the film's atom first); contacts within 1.17 times their covalent radii and 0.7 Å of both atoms' shortest: Ni–Te 7.2 per nm² at 2.50–2.70 Å, Al–Te 4.0 per nm² at 2.72–2.87 Å", "structure": {"cell_A": [[8.487, 0.0, 0.0], [0.0, 14.699, 0.0], [0.0, 0.0, 57.6]], "symbols": "Te Sb Te Ge Te Ge Te Sb Te Te Sb Te Ge Te Ge Te Sb Te Te Sb Te Ge Te Ge Te Sb Te Te Sb Te Ge Te Ge Te Sb Te Te Sb Te Ge Te Ge Te Sb Te Te Sb Te Ge Te Ge Te Sb Te Te Sb Te Ge Te Ge Te Sb Te Te Sb Te Ge Te Ge Te Sb Te Te Sb Te Ge Te Ge Te Sb Te Te Sb Te Ge Te Ge Te Sb Te Te Sb Te Ge Te Ge Te Sb Te Te Sb Te Ge Te Ge Te Sb Te Te Sb Te Ge Te Ge Te Sb Te Te Sb Te Ge Te Ge Te Sb Te Te Sb Te Ge Te Ge Te Sb Te Te Sb Te Ge Te Ge Te Sb Te Ni Al Ni Al Ni Al Ni Al Ni Al Ni Al Ni Al Ni Al Ni Al Ni Al Ni Al Ni Al Ni Al Ni Al Ni Al Ni Al Ni Al Ni Al Ni Al Ni Al Ni Al Ni Al Ni Al Ni Al Ni Al Ni Al Ni Al Ni Al Ni Al Ni Al Ni Al Ni Al Ni Al Ni Al Ni Al Ni Al Ni Al Ni Al Ni Al Ni Al Ni Al Ni Al Ni Al Ni Al Ni Al Ni Al Ni Al Ni Al Ni Al Ni Al Ni Al Ni Al Ni Al Ni Al Ni Al Ni Al Ni Al Ni Al Ni Al Ni Al Ni Al Ni Al Ni Al Ni Al Ni Al Ni Al", "substrate_atoms": 144, "positions_from_the_learned_potential_A": [[2.12, 1.23, 6.62], [0.01, 0.0, 8.33], [0.0, 2.45, 10.35], [2.12, 1.22, 12.0], [0.0, 0.0, 13.72], [8.49, 2.45, 15.44], [2.12, 1.22, 17.1], [0.0, 0.0, 19.13], [8.49, 2.45, 20.83], [2.12, 1.22, 23.94], [0.0, 0.0, 25.65], [8.49, 2.45, 27.68], [2.12, 1.22, 29.34], [0.0, 0.0, 31.05], [8.49, 2.45, 32.77], [2.2, 1.23, 34.48], [0.17, 14.63, 36.47], [0.01, 2.43, 38.55], [6.37, 1.23, 6.62], [4.25, 0.0, 8.33], [4.25, 2.45, 10.35], [6.36, 1.22, 12.0], [4.24, 0.0, 13.72], [4.24, 2.45, 15.44], [6.36, 1.22, 17.1], [4.24, 0.0, 19.13], [4.24, 2.45, 20.83], [6.36, 1.22, 23.94], [4.24, 0.0, 25.65], [4.24, 2.45, 27.68], [6.36, 1.22, 29.34], [4.24, 0.0, 31.05], [4.24, 2.45, 32.77], [6.47, 1.23, 34.65], [4.32, 14.66, 36.45], [4.24, 2.44, 38.14], [4.25, 4.9, 6.62], [2.13, 3.68, 8.33], [2.12, 6.13, 10.35], [4.24, 4.9, 12.0], [2.12, 3.67, 13.72], [2.12, 6.12, 15.44], [4.24, 4.9, 17.1], [2.12, 3.67, 19.13], [2.12, 6.12, 20.83], [4.24, 4.9, 23.94], [2.12, 3.67, 25.65], [2.12, 6.12, 27.68], [4.24, 4.9, 29.34], [2.12, 3.67, 31.05], [2.12, 6.12, 32.77], [4.25, 4.81, 34.51], [2.05, 3.66, 36.44], [1.94, 6.18, 38.23], [2.12, 8.58, 6.62], [0.01, 7.35, 8.33], [0.0, 9.8, 10.35], [2.12, 8.57, 12.0], [8.49, 7.35, 13.72], [8.49, 9.8, 15.44], [2.12, 8.57, 17.1], [8.49, 7.35, 19.13], [8.49, 9.8, 20.83], [2.12, 8.57, 23.94], [8.49, 7.35, 25.65], [8.49, 9.8, 27.68], [2.12, 8.57, 29.34], [8.49, 7.35, 31.05], [8.49, 9.8, 32.77], [2.03, 8.57, 34.53], [8.32, 7.29, 36.42], [0.01, 9.8, 38.23], [0.0, 4.9, 6.62], [6.37, 3.68, 8.33], [6.37, 6.13, 10.35], [0.0, 4.9, 12.0], [6.36, 3.67, 13.72], [6.36, 6.12, 15.44], [0.0, 4.9, 17.1], [6.36, 3.67, 19.13], [6.36, 6.12, 20.83], [0.0, 4.9, 23.94], [6.36, 3.67, 25.65], [6.36, 6.12, 27.68], [0.0, 4.9, 29.34], [6.36, 3.67, 31.05], [6.36, 6.12, 32.77], [0.0, 4.93, 34.45], [6.37, 3.75, 36.51], [5.98, 6.24, 38.54], [6.37, 8.58, 6.62], [4.25, 7.35, 8.33], [4.25, 9.8, 10.35], [6.36, 8.57, 12.0], [4.24, 7.35, 13.72], [4.24, 9.8, 15.44], [6.36, 8.57, 17.1], [4.24, 7.35, 19.13], [4.24, 9.8, 20.83], [6.36, 8.57, 23.94], [4.24, 7.35, 25.65], [4.24, 9.8, 27.68], [6.36, 8.57, 29.34], [4.24, 7.35, 31.05], [4.24, 9.8, 32.77], [6.3, 8.56, 34.44], [4.14, 7.34, 36.36], [4.22, 9.8, 37.93], [4.25, 12.25, 6.62], [2.13, 11.03, 8.33], [2.12, 13.48, 10.35], [4.24, 12.25, 12.0], [2.12, 11.02, 13.72], [2.12, 13.47, 15.44], [4.24, 12.25, 17.1], [2.12, 11.02, 19.13], [2.12, 13.47, 20.83], [4.24, 12.25, 23.94], [2.12, 11.02, 25.65], [2.12, 13.47, 27.68], [4.24, 12.25, 29.34], [2.12, 11.02, 31.05], [2.12, 13.47, 32.77], [4.23, 12.23, 34.45], [2.1, 11.05, 36.36], [2.57, 13.27, 38.57], [0.0, 12.25, 6.62], [6.37, 11.03, 8.33], [6.37, 13.48, 10.35], [8.49, 12.25, 12.0], [6.36, 11.02, 13.72], [6.36, 13.47, 15.44], [8.49, 12.25, 17.1], [6.36, 11.02, 19.13], [6.36, 13.47, 20.83], [8.49, 12.25, 23.94], [6.36, 11.02, 25.65], [6.36, 13.47, 27.68], [8.49, 12.25, 29.34], [6.36, 11.02, 31.05], [6.36, 13.47, 32.77], [8.48, 12.33, 34.43], [6.42, 11.01, 36.37], [6.58, 13.41, 38.23], [3.88, 8.45, 50.84], [2.34, 10.45, 50.98], [1.95, 9.12, 48.84], [4.26, 9.78, 48.89], [3.88, 8.45, 46.84], [2.33, 10.45, 46.83], [1.94, 9.12, 44.79], [4.26, 9.79, 44.82], [3.91, 8.45, 42.8], [2.32, 10.45, 42.76], [1.95, 9.12, 40.8], [4.27, 9.78, 40.7], [4.65, 11.12, 50.84], [3.11, 13.13, 50.98], [2.72, 11.79, 48.84], [5.04, 12.46, 48.89], [4.65, 11.12, 46.84], [3.11, 13.13, 46.83], [2.72, 11.78, 44.81], [5.03, 12.46, 44.81], [4.62, 11.12, 42.79], [3.08, 13.13, 42.79], [2.71, 11.81, 40.79], [5.01, 12.42, 40.73], [0.02, 9.78, 50.84], [6.96, 11.79, 50.98], [6.58, 10.45, 48.84], [0.41, 11.12, 48.89], [0.02, 9.79, 46.84], [6.96, 11.79, 46.83], [6.58, 10.45, 44.79], [0.4, 11.12, 44.81], [0.02, 9.79, 42.78], [6.94, 11.79, 42.75], [6.59, 10.43, 40.81], [0.4, 11.16, 40.74], [5.42, 13.79, 50.84], [3.88, 1.1, 50.98], [3.49, 14.46, 48.84], [5.81, 0.43, 48.89], [5.42, 13.79, 46.84], [3.88, 1.1, 46.83], [3.49, 14.46, 44.8], [5.8, 0.43, 44.8], [5.39, 13.79, 42.76], [3.87, 1.11, 42.75], [3.45, 14.45, 40.79], [5.77, 0.44, 40.73], [0.79, 12.46, 50.84], [7.74, 14.46, 50.98], [7.35, 13.13, 48.84], [1.18, 13.79, 48.89], [0.79, 12.46, 46.84], [7.74, 14.46, 46.83], [7.35, 13.12, 44.79], [1.17, 13.79, 44.82], [0.77, 12.47, 42.79], [7.7, 14.46, 42.76], [7.29, 13.13, 40.71], [1.07, 13.84, 40.77], [6.19, 1.77, 50.84], [4.65, 3.77, 50.98], [4.26, 2.43, 48.84], [6.58, 3.1, 48.89], [6.19, 1.77, 46.84], [4.65, 3.77, 46.83], [4.26, 2.44, 44.78], [6.58, 3.1, 44.81], [6.19, 1.77, 42.78], [4.66, 3.77, 42.74], [4.27, 2.44, 40.65], [6.57, 3.12, 40.76], [1.56, 0.43, 50.84], [0.02, 2.44, 50.98], [8.12, 1.1, 48.84], [1.95, 1.77, 48.89], [1.56, 0.43, 46.84], [0.02, 2.44, 46.83], [8.12, 1.09, 44.81], [1.95, 1.77, 44.81], [1.55, 0.43, 42.79], [0.02, 2.44, 42.79], [8.09, 1.12, 40.8], [1.96, 1.75, 40.75], [6.96, 4.44, 50.84], [5.42, 6.45, 50.98], [5.04, 5.11, 48.84], [7.35, 5.78, 48.89], [6.96, 4.44, 46.84], [5.42, 6.44, 46.83], [5.04, 5.11, 44.8], [7.35, 5.78, 44.82], [6.98, 4.44, 42.79], [5.45, 6.44, 42.78], [5.08, 5.13, 40.77], [7.46, 5.74, 40.78], [2.34, 3.1, 50.84], [0.79, 5.11, 50.98], [0.41, 3.77, 48.84], [2.72, 4.44, 48.89], [2.33, 3.1, 46.84], [0.79, 5.11, 46.83], [0.4, 3.78, 44.81], [2.72, 4.44, 44.8], [2.34, 3.1, 42.77], [0.83, 5.11, 42.76], [0.44, 3.75, 40.79], [2.76, 4.44, 40.74], [7.74, 7.11, 50.84], [6.19, 9.12, 50.98], [5.81, 7.78, 48.84], [8.12, 8.45, 48.89], [7.74, 7.11, 46.84], [6.19, 9.12, 46.83], [5.8, 7.79, 44.81], [8.12, 8.45, 44.81], [7.76, 7.1, 42.8], [6.2, 9.11, 42.76], [5.84, 7.76, 40.77], [8.14, 8.42, 40.74], [3.11, 5.78, 50.84], [1.56, 7.78, 50.98], [1.18, 6.44, 48.84], [3.49, 7.11, 48.89], [3.11, 5.78, 46.84], [1.56, 7.78, 46.83], [1.18, 6.45, 44.79], [3.49, 7.11, 44.81], [3.14, 5.79, 42.77], [1.58, 7.78, 42.75], [1.25, 6.43, 40.71], [3.53, 7.14, 40.75]], "relaxed_positions_A": [[2.12, 1.23, 6.62], [0.01, 0.0, 8.33], [0.0, 2.45, 10.35], [2.12, 1.22, 12.0], [0.0, 0.0, 13.72], [8.49, 2.45, 15.44], [2.12, 1.22, 17.1], [0.0, 0.0, 19.13], [8.49, 2.45, 20.83], [2.12, 1.22, 23.94], [0.0, 0.0, 25.65], [8.49, 2.45, 27.68], [2.12, 1.22, 29.34], [0.0, 0.0, 31.05], [8.49, 2.45, 32.77], [2.16, 1.23, 34.44], [0.28, 14.57, 36.54], [-0.01, 2.4, 38.56], [6.37, 1.23, 6.62], [4.25, 0.0, 8.33], [4.25, 2.45, 10.35], [6.36, 1.22, 12.0], [4.24, 0.0, 13.72], [4.24, 2.45, 15.44], [6.36, 1.22, 17.1], [4.24, 0.0, 19.13], [4.24, 2.45, 20.83], [6.36, 1.22, 23.94], [4.24, 0.0, 25.65], [4.24, 2.45, 27.68], [6.36, 1.22, 29.34], [4.24, 0.0, 31.05], [4.24, 2.45, 32.77], [6.42, 1.21, 34.54], [4.35, 14.71, 36.43], [4.25, 2.44, 38.15], [4.25, 4.9, 6.62], [2.13, 3.68, 8.33], [2.12, 6.13, 10.35], [4.24, 4.9, 12.0], [2.12, 3.67, 13.72], [2.12, 6.12, 15.44], [4.24, 4.9, 17.1], [2.12, 3.67, 19.13], [2.12, 6.12, 20.83], [4.24, 4.9, 23.94], [2.12, 3.67, 25.65], [2.12, 6.12, 27.68], [4.24, 4.9, 29.34], [2.12, 3.67, 31.05], [2.12, 6.12, 32.77], [4.26, 4.82, 34.48], [2.06, 3.68, 36.49], [1.9, 6.16, 38.26], [2.12, 8.58, 6.62], [0.01, 7.35, 8.33], [0.0, 9.8, 10.35], [2.12, 8.57, 12.0], [8.49, 7.35, 13.72], [8.49, 9.8, 15.44], [2.12, 8.57, 17.1], [8.49, 7.35, 19.13], [8.49, 9.8, 20.83], [2.12, 8.57, 23.94], [8.49, 7.35, 25.65], [8.49, 9.8, 27.68], [2.12, 8.57, 29.34], [8.49, 7.35, 31.05], [8.49, 9.8, 32.77], [2.07, 8.58, 34.48], [8.25, 7.21, 36.45], [-0.02, 9.78, 38.26], [0.0, 4.9, 6.62], [6.37, 3.68, 8.33], [6.37, 6.13, 10.35], [0.0, 4.9, 12.0], [6.36, 3.67, 13.72], [6.36, 6.12, 15.44], [0.0, 4.9, 17.1], [6.36, 3.67, 19.13], [6.36, 6.12, 20.83], [0.0, 4.9, 23.94], [6.36, 3.67, 25.65], [6.36, 6.12, 27.68], [0.0, 4.9, 29.34], [6.36, 3.67, 31.05], [6.36, 6.12, 32.77], [0.01, 4.92, 34.41], [6.37, 3.8, 36.56], [5.92, 6.21, 38.6], [6.37, 8.58, 6.62], [4.25, 7.35, 8.33], [4.25, 9.8, 10.35], [6.36, 8.57, 12.0], [4.24, 7.35, 13.72], [4.24, 9.8, 15.44], [6.36, 8.57, 17.1], [4.24, 7.35, 19.13], [4.24, 9.8, 20.83], [6.36, 8.57, 23.94], [4.24, 7.35, 25.65], [4.24, 9.8, 27.68], [6.36, 8.57, 29.34], [4.24, 7.35, 31.05], [4.24, 9.8, 32.77], [6.33, 8.56, 34.41], [4.09, 7.33, 36.37], [4.21, 9.78, 37.95], [4.25, 12.25, 6.62], [2.13, 11.03, 8.33], [2.12, 13.48, 10.35], [4.24, 12.25, 12.0], [2.12, 11.02, 13.72], [2.12, 13.47, 15.44], [4.24, 12.25, 17.1], [2.12, 11.02, 19.13], [2.12, 13.47, 20.83], [4.24, 12.25, 23.94], [2.12, 11.02, 25.65], [2.12, 13.47, 27.68], [4.24, 12.25, 29.34], [2.12, 11.02, 31.05], [2.12, 13.47, 32.77], [4.24, 12.24, 34.41], [2.09, 11.08, 36.38], [2.6, 13.27, 38.61], [0.0, 12.25, 6.62], [6.37, 11.03, 8.33], [6.37, 13.48, 10.35], [8.49, 12.25, 12.0], [6.36, 11.02, 13.72], [6.36, 13.47, 15.44], [8.49, 12.25, 17.1], [6.36, 11.02, 19.13], [6.36, 13.47, 20.83], [8.49, 12.25, 23.94], [6.36, 11.02, 25.65], [6.36, 13.47, 27.68], [8.49, 12.25, 29.34], [6.36, 11.02, 31.05], [6.36, 13.47, 32.77], [8.47, 12.3, 34.4], [6.41, 11.03, 36.41], [6.61, 13.41, 38.26], [3.88, 8.44, 50.87], [2.33, 10.44, 51.01], [1.95, 9.1, 48.87], [4.26, 9.77, 48.92], [3.88, 8.44, 46.88], [2.33, 10.44, 46.87], [1.94, 9.11, 44.83], [4.26, 9.78, 44.85], [3.89, 8.46, 42.81], [2.32, 10.45, 42.8], [1.95, 9.12, 40.85], [4.27, 9.77, 40.72], [4.65, 11.11, 50.87], [3.11, 13.12, 51.01], [2.72, 11.78, 48.87], [5.04, 12.45, 48.92], [4.65, 11.11, 46.88], [3.11, 13.11, 46.87], [2.73, 11.77, 44.85], [5.04, 12.45, 44.83], [4.64, 11.09, 42.81], [3.1, 13.12, 42.82], [2.71, 11.8, 40.83], [5.01, 12.4, 40.76], [0.02, 9.77, 50.87], [6.96, 11.78, 51.01], [6.58, 10.44, 48.87], [0.41, 11.11, 48.92], [0.02, 9.77, 46.88], [6.96, 11.78, 46.87], [6.58, 10.45, 44.82], [0.4, 11.11, 44.83], [0.02, 9.78, 42.77], [6.96, 11.78, 42.77], [6.59, 10.4, 40.84], [0.4, 11.14, 40.74], [5.42, 13.78, 50.87], [3.88, 1.09, 51.01], [3.49, 14.45, 48.87], [5.81, 0.42, 48.92], [5.42, 13.78, 46.88], [3.88, 1.09, 46.87], [3.5, 14.45, 44.84], [5.81, 0.42, 44.82], [5.41, 13.77, 42.76], [3.88, 1.1, 42.78], [3.45, 14.42, 40.83], [5.76, 0.43, 40.75], [0.79, 12.45, 50.87], [7.74, 14.45, 51.01], [7.35, 13.11, 48.87], [1.18, 13.78, 48.92], [0.79, 12.45, 46.88], [7.73, 14.45, 46.87], [7.35, 13.11, 44.83], [1.18, 13.78, 44.84], [0.79, 12.46, 42.81], [7.71, 14.45, 42.79], [7.28, 13.13, 40.72], [1.07, 13.82, 40.79], [6.19, 1.76, 50.87], [4.65, 3.76, 51.01], [4.26, 2.42, 48.87], [6.58, 3.09, 48.92], [6.19, 1.76, 46.88], [4.65, 3.76, 46.87], [4.26, 2.42, 44.83], [6.57, 3.09, 44.83], [6.19, 1.76, 42.79], [4.64, 3.75, 42.78], [4.26, 2.42, 40.65], [6.55, 3.12, 40.79], [1.56, 0.42, 50.87], [0.02, 2.43, 51.01], [8.12, 1.09, 48.87], [1.95, 1.76, 48.92], [1.56, 0.42, 46.88], [0.02, 2.42, 46.87], [8.13, 1.08, 44.85], [1.95, 1.76, 44.83], [1.55, 0.42, 42.8], [0.02, 2.43, 42.82], [8.09, 1.12, 40.82], [1.97, 1.72, 40.77], [6.96, 4.43, 50.87], [5.42, 6.43, 51.01], [5.04, 5.1, 48.87], [7.35, 5.76, 48.92], [6.96, 4.43, 46.88], [5.42, 6.43, 46.87], [5.02, 5.09, 44.84], [7.34, 5.77, 44.85], [6.96, 4.44, 42.8], [5.42, 6.43, 42.82], [5.07, 5.13, 40.82], [7.46, 5.72, 40.79], [2.33, 3.09, 50.87], [0.79, 5.1, 51.01], [0.41, 3.76, 48.87], [2.72, 4.43, 48.92], [2.33, 3.09, 46.88], [0.79, 5.1, 46.87], [0.39, 3.77, 44.85], [2.71, 4.43, 44.82], [2.33, 3.08, 42.77], [0.81, 5.09, 42.79], [0.43, 3.72, 40.8], [2.76, 4.42, 40.75], [7.73, 7.1, 50.87], [6.19, 9.11, 51.01], [5.81, 7.77, 48.87], [8.12, 8.44, 48.92], [7.73, 7.1, 46.88], [6.19, 9.11, 46.87], [5.79, 7.78, 44.85], [8.12, 8.44, 44.83], [7.73, 7.09, 42.81], [6.2, 9.1, 42.8], [5.83, 7.74, 40.82], [8.14, 8.4, 40.76], [3.11, 5.76, 50.87], [1.56, 7.77, 51.01], [1.18, 6.43, 48.87], [3.49, 7.1, 48.92], [3.11, 5.76, 46.88], [1.56, 7.77, 46.87], [1.17, 6.44, 44.83], [3.48, 7.1, 44.83], [3.11, 5.78, 42.76], [1.57, 7.76, 42.78], [1.25, 6.41, 40.74], [3.52, 7.14, 40.77]], "largest_force_eV_per_A": 0.045}, "run_times": ["structure search with the learned potential PET-MAD and D3 (276 atoms): 283 s on 16 vCPUs (AMD EPYC).", "r²SCAN+rVV10 potentials and edges of a bulk crystal in our DFT code (9 atoms): 9 s on 16 vCPUs (AMD EPYC).", "HSE06 band edges of a bulk crystal in our DFT code (9 atoms): 17 s on 16 vCPUs (AMD EPYC).", "r²SCAN+rVV10 relaxation of a slab in our DFT code, 3 runs (132 to 276 atoms): 137 to 2,340 s each on 16 vCPUs (Intel Xeon).", "r²SCAN+rVV10 single point of a slab in our DFT code (276 atoms): 756 s on 60 vCPUs (Intel Xeon).", "r²SCAN+rVV10 single point of a slab in our DFT code, 2 runs (132 to 144 atoms): 116 to 223 s each on 16 vCPUs (Intel Xeon)."]}